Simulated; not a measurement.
{"formula": "Fr3SiSe3", "space_group": "C2/m", "property": "Bader charges", "method": {"name": "r²SCAN+rVV10, with Bader's analysis of the density", "program": "our DFT code", "known_error": "In our tests on over 100 crystals, our DFT code's and VASP's mean charges of an element differed by 0.01 e in the median, and by about 0.3 e at most, in perchlorates, where our DFT code's match a calculation with all the electrons."}, "notes": ["A Bader charge is not an oxidation state: in a salt it's usually smaller, and in an alloy it also counts how the atoms share the space.", "Our own script averages the atoms' charges, and gives any maximum of the density on a bond between two like atoms of a non-metal or metalloid to those atoms.", "The values leave out spin–orbit coupling.", "The remaining notes are on the crystal's structure and ground state.", "Nearly all the compounds of Fr from which the hull is built are copies of like elements' compounds, so a missing competing phase is likelier than usual.", "The gap in r²SCAN+rVV10 is typically 20 to 30% too narrow, by our tests."], "structure": {"cell": {"a": 9.714, "b": 14.049, "c": 8.904, "beta": 115.32}, "sites": [["Fr", "4e", 0.25, 0.25, 0], ["Fr", "4h", 0, 0.1718, 0.5], ["Fr", "4i", 0.269, 0, 0.3162], ["Si", "4i", 0.3958, 0, 0.86], ["Se", "4i", 0.1612, 0, 0.8656], ["Se", "8j", 0.0877, 0.367, 0.2817]], "relaxed_in": "r²SCAN+rVV10", "starting_structure": "a guess, made by putting other elements into another crystal's structure, with its cell estimated from like compounds, by learned potentials and a fit to DFT's volumes"}, "values": {"mean_charges_e": {"Fr": 0.78, "Si": 1.63, "Se": -1.32}, "mean_basin_volumes_Å3": {"Fr": 44.2, "Si": 11.9, "Se": 42.3}}, "ground_state": {"method": "r²SCAN+rVV10", "program": "our DFT code", "energy_above_hull_meV_per_atom": 0, "magnetic_order": "none"}, "run_times": {"this_property": ["Our DFT code, r²SCAN+rVV10 single point with Bader charges (14 atoms, 84 k-points): 31 s on 16 vCPUs (Intel Xeon)."]}}